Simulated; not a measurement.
{"property": "nucleation of a metal on a surface: a small cluster, flat against heaped", "metal": "Re", "atoms": 6, "substrate": "α-cristobalite SiO₂(101) with 4.9 F per nm²", "series": ["Re clusters on α-cristobalite SiO₂(101) with 4.9 F per nm², by the number of atoms", "Clusters of 6 atoms on α-cristobalite SiO₂(101) with 4.9 F per nm², by the metal", "Clusters of 6 Re atoms, by the substrate"], "slab": "The slab was cut from the bulk crystal, with two sheets of tetrahedra. Its lowest layers are held at the bulk's places, and their cut bonds are capped with H. Its top was annealed with the learned potential PET-MAD-S 1.6, and r²SCAN+rVV10 then chose among several forms. Its cell has 104 atoms.", "method": "Plane-wave PAW DFT, with a dipole correction, a 2×2 k-mesh and 0.03 eV of Gaussian smearing, from which the energies are extrapolated to none. r²SCAN+rVV10 (cutoff 570 eV) chose the structures. PBEsol (510 eV) and rev-vdW-DF2 (510 eV) relaxed those again wherever they give a value, with no wider search. All are on r²SCAN+rVV10's lattice. HSE06+D3(BJ) (510 eV) gives single points on r²SCAN+rVV10's structures. In the DFT code each final energy had a search for lower electronic states with collinear spins, which doesn't try every magnetic order. There is no spin–orbit, zero-point or thermal term, and no vibrations were calculated. The free atom is in each method's lowest state, which needn't be the real atom's.", "search": "The learned potentials PET-MAD-S v1.6.0 and PET-OMat-S v1.0.0 (with D3) and a third one relaxed 522 random, grown and altered starts, and any that split or came within 4.3 Å of its periodic image was dropped. r²SCAN+rVV10 at 450 eV on a 1×1 k-mesh shifted off Γ began to relax 17 of their low structures, and went on with 4, of which 2 had the full settings. A potential also chose some of the relaxations' steps, but every structure here ends on DFT's own forces (at most 0.06 eV/Å, or 0.08 in the other relaxed methods).", "definitions": "A cluster is heaped if an atom sits on top of others, or stands over 1.2 Å above one and clearly further from the slab, so an upright one counts. Any other is called flat, and can be tilted, puckered or even three-dimensional. Either may be a saddle. One under which a bond of the slab has parted counts apart, as reacted. Reactions, alloying and defects weren't searched for. But for their difference, the energies are of the lower of flat and heaped, and a positive binding is a gain.", "known_errors": "This method missed our own marks against measurements. In r²SCAN+rVV10, dimers' binding on metals had a median error of 47% (0.09 eV; always guessing the measured median gives 34%), too strong in 6 of 14, with the right sign in 10 of 11 changes over 0.1 eV. Lone atoms' binding, nearly all on metals, had a median error of 26% (0.53 eV; always guessing the measured median gives 15%), too strong in 21 of 26, with the right sign in 48 of 62 changes over 0.1 eV. Whether the flat cluster of six is the lower gave the observed wetting in 50 of 59 pairs, and wrongly said 'wets' in 9 and 'does not wet' in 0, while guessing that metals alone are wetted gets 50. No nitride, silica or passivated face was among these. A search of twice the effort from another seed, on 25 random pairs of this sort, ended over 0.1 eV lower for 8 of 129 structures and as much higher for 1 (by at most 1.2 eV, or 11% of that one's binding against free atoms). It found 6 forms that the first hadn't, and missed 3. With a denser mesh (and a metal one layer thicker) or a wider sheet, the binding per atom of 12 clusters of four against free atoms moved by at most 0.09 eV (2%). Heaped less flat moved by at most 0.11 eV (10% of its mean size), but for one case whose new search missed the lowest heap, by 2.0 eV.", "doubts": ["Some of these results are doubtful; see the notes after them."], "energies_eV": {"binding per atom, against lone adatoms": {"r²SCAN+rVV10": 4.04, "PBEsol": 4.99, "rev-vdW-DF2": 4.36, "HSE06+D3(BJ)": 3.29}, "energy per atom over the bulk metal": {"r²SCAN+rVV10": 3.74, "PBEsol": 3.74, "rev-vdW-DF2": 3.57}, "binding per atom, against free atoms": {"r²SCAN+rVV10": 4.22, "PBEsol": 5.05, "rev-vdW-DF2": 4.51, "HSE06+D3(BJ)": 3.63}, "binding against two clusters, of 4 and 2 atoms": {"r²SCAN+rVV10": 8.73, "HSE06+D3(BJ)": 8.37}, "binding against two clusters, of 3 and 3 atoms": {"r²SCAN+rVV10": 10.25, "PBEsol": 11.07, "rev-vdW-DF2": 9.9}}, "agreement_on_the_sign": {"binding per atom, against lone adatoms": "all 4 methods agree"}, "forms_not_found": {"flat": "Of the flat structures that r²SCAN+rVV10 followed, 1 became heaped."}, "reacted_over_the_lowest_intact_in_r²SCAN+rVV10_eV": -2.39, "structures_in_r²SCAN+rVV10": {"surface_cell_ang": [[12.86, 0.0], [-2.05, 12.69]], "heaped": {"shape": "three-dimensional", "raised_atoms": 3, "distances_between_neighbours_ang": [2.4, 2.4, 2.41, 2.41, 2.41, 2.41, 2.42, 2.42, 2.42, 2.42, 2.43, 2.43], "each_atom's_nearest_in_the_slab_ang": ["F 2.37", "F 4.59", "F 4.41", "O 2.30", "F 2.31", "F 4.37"], "heights_over_the_clean_slab's_highest_atom_but_H_ang": [1.32, 3.35, 2.82, 0.77, 1.26, 2.87], "largest_move_of_a_slab_atom_but_H_ang": 0.29, "bader_charge_e": 0.13, "atoms'_Hirshfeld_moments_muB": [-0.1, 0.7, 0.8, -0.1, -0.1, 0.8], "moment_of_the_cell_muB": 2.0, "highest_filled_and_lowest_empty_level_on_the_mesh_from_the_vacuum_eV": [-4.19, -3.52], "binding_within_the_cluster_lifted_off_and_frozen_eV": 23.77, "binding_of_that_frozen_cluster_to_the_slab_eV": 1.56, "distance_to_its_periodic_image_ang": 9.9, "atoms_from_its_middle_ang": ["Re -0.36 1.49 -0.75", "Re 0.74 0.85 1.29", "Re 0.35 -1.49 0.76", "Re -0.74 -0.84 -1.30", "Re 1.50 -0.06 -0.80", "Re -1.50 0.06 0.81"], "nearest_slab_atoms_ang": ["O -1.30 -1.30 -3.48", "F 3.03 -0.28 -2.53", "F -0.86 2.95 -2.55", "F -2.77 -2.90 -2.16", "Si -0.25 -0.49 -4.46", "Si -2.63 -2.26 -3.59"]}, "reacted": {"shape": "three-dimensional", "distances_between_neighbours_ang": [2.38, 2.4, 2.41, 2.41, 2.41, 2.41, 2.42, 2.42, 2.42, 2.45, 2.46, 2.46], "each_atom's_nearest_in_the_slab_ang": ["Si 2.53", "F 4.01", "F 1.88", "O 2.27", "F 2.35", "F 4.01"], "heights_over_the_clean_slab's_highest_atom_but_H_ang": [0.61, 2.92, 2.4, 0.66, 1.21, 2.94], "slab_bonds_parted": {"F–Si": 1}, "largest_move_of_a_slab_atom_but_H_ang": 4.73, "bader_charge_e": 1.18, "atoms'_Hirshfeld_moments_muB": [0.0, 0.0, 0.0, 0.0, 0.0, 0.0], "moment_of_the_cell_muB": 0.0, "highest_filled_and_lowest_empty_level_on_the_mesh_from_the_vacuum_eV": [-4.4, -3.4], "distance_to_its_periodic_image_ang": 9.8, "atoms_from_its_middle_ang": ["Re 1.24 0.02 -1.18", "Re 0.99 0.80 1.13", "Re 0.58 -1.52 0.61", "Re -1.01 -0.79 -1.13", "Re -0.55 1.51 -0.58", "Re -1.25 -0.02 1.15"], "nearest_slab_atoms_ang": ["F 1.20 -3.20 1.17", "O -1.86 -1.06 -3.22", "F -1.44 2.96 -2.21", "Si 1.97 -0.55 -3.54", "F -3.36 -2.45 -1.81", "Si -0.87 -0.31 -4.34", "Si -3.24 -1.94 -3.30"]}}, "states_in_HSE06+D3(BJ)": {"heaped": {"moment_of_the_cell_muB": 2.0, "highest_filled_and_lowest_empty_level_on_the_mesh_from_the_vacuum_eV": [-4.3, -3.23]}, "clean slab": {"band_edges_from_the_vacuum_on_a_2x2_mesh_through_Gamma_eV": [-10.29, -2.06]}}, "lone_adatom": {"binding_against_the_free_atom_eV": {"r²SCAN+rVV10": 0.18, "PBEsol": 0.06, "rev-vdW-DF2": 0.15, "HSE06+D3(BJ)": 0.34}, "in_r²SCAN+rVV10": {"each_atom's_nearest_in_the_slab_ang": ["F 3.70"], "heights_over_the_clean_slab's_highest_atom_but_H_ang": [1.55], "largest_move_of_a_slab_atom_but_H_ang": 0.04, "bader_charge_e": 0.07, "atoms'_Hirshfeld_moments_muB": [5.0], "moment_of_the_cell_muB": 5.0, "highest_filled_and_lowest_empty_level_on_the_mesh_from_the_vacuum_eV": [-5.03, -3.06]}}, "free_atom's_unpaired_electrons": {"r²SCAN+rVV10": 5.0, "PBEsol": 5.0, "rev-vdW-DF2": 5.0, "HSE06+D3(BJ)": 5.0}, "bulk_metal_cohesive_energy_eV": {"r²SCAN+rVV10": 7.96, "PBEsol": 8.79, "rev-vdW-DF2": 8.08}, "clean_slab_in_r²SCAN+rVV10": {"band_edges_from_the_vacuum_on_a_2x2_mesh_through_Gamma_eV": [-9.39, -2.32]}, "other_runs": "Those of the lone adatom, the clean slab and the other references are in this pair's record of two atoms, and each smaller cluster's in its own.", "notes_on_the_results": {"doubts": ["With 5 Re, a heaped structure that was about 1.2 eV lower on the rough settings didn't keep that form as it was relaxed further. So the heaped one that is left lies high, and the energies that would rest on it are left out.", "With 1, 2, 3, 4, 5 and 6 Re a reacted structure lies lower in r²SCAN+rVV10, so the intact ones that the energies use are only metastable."]}, "run_times": ["relaxations with a learned potential, and not DFT, 4 runs (110 atoms): 2 to 37 s each on one shared H100.", "search for a cluster's structures on the learned potential PET-MAD-S v1.6.0 (110 atoms): 1,040 s on 8 vCPUs (AMD EPYC).", "search for a cluster's structures on the learned potential PET-OMat-S v1.0.0 (110 atoms): 865 s on 8 vCPUs (AMD EPYC).", "r²SCAN+rVV10 points of a first look at a cluster (first steps chosen on PET-OMat-S v1.0.0, corrected to them), in the DFT code, 4 runs (110 atoms): 342 to 767 s each on 8 vCPUs (AMD EPYC, Intel Xeon).", "r²SCAN+rVV10 points of a first look at a cluster, in the DFT code, 7 runs (110 atoms): 216 to 1,075 s each on 8 vCPUs (AMD EPYC, Intel Xeon).", "r²SCAN+rVV10 points of a first look at a cluster (first steps chosen on PET-MAD-S v1.6.0, corrected to them), in the DFT code, 6 runs (110 atoms): 367 to 915 s each on 8 vCPUs (AMD EPYC, Intel Xeon).", "r²SCAN+rVV10 points that relax a cluster (first steps chosen on PET-OMat-S v1.0.0, corrected to them), in the DFT code (110 atoms): 933 s on 8 vCPUs (AMD EPYC).", "r²SCAN+rVV10 points that relax a cluster (first steps chosen on PET-MAD-S v1.6.0, corrected to them), in the DFT code (110 atoms): 3,895 s on 8 vCPUs (Intel Xeon).", "r²SCAN+rVV10 points that relax a cluster, in the DFT code, 2 runs (110 atoms): 99 to 407 s each on 8 vCPUs (AMD EPYC, Intel Xeon).", "r²SCAN+rVV10 points that relax a cluster, with the search for lower states, in the DFT code, 2 runs (110 atoms): 393 to 451 s each on 16 vCPUs (AMD EPYC).", "PBEsol points that relax a cluster, with the search for lower states, in the DFT code (110 atoms): 246 s on 16 vCPUs (AMD EPYC).", "rev-vdW-DF2 points that relax a cluster, with the search for lower states, in the DFT code (110 atoms): 405 s on 16 vCPUs (AMD EPYC).", "HSE06+D3(BJ) single point of a cluster on its slab, with the search for lower states, in the DFT code (110 atoms): 2,423 s on 32 vCPUs (AMD EPYC 9755).", "r²SCAN+rVV10 single points of a cluster lifted off its slab, with the search for lower states, in the DFT code (6 atoms): 592 s on 8 vCPUs (AMD EPYC 9755)."]}